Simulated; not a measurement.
{"series": "Local modes of Zr_Si–H_i in α-quartz SiO₂, by charge", "what_changes": "the charge", "about": "These values are gathered from the members' own records, and the series may have further members that aren't given here. A pair of members is compared in the methods that have both. The methods disagree on it if two put it in opposite orders, each by more than any stated margin, and it's otherwise too close to tell if one is within that margin. Signs are counted likewise. A percentage is null where the mean size is within the margin. Agreement between methods doesn't show that they're right.", "quantities": [{"quantity": "the harmonic wavenumber of the highest local vibrational mode of the defect's light atoms and their neighbours, in cm⁻¹", "methods_and_checks": ["Plane-wave PAW DFT in VASP, by finite displacements, in cells of 64 to 224 sites. Each method relaxes the defect itself, on one fixed lattice. A mode counts as local only outside the host's phonon bands, so a defect with none may still vibrate faster than one whose mode lies in a gap between them. Another method's value is for the mode that is highest in r²SCAN, though it may not be that method's own highest. It's r²SCAN's value times their ratio, which may be from a smaller cell or fewer k-points. A small v is a vacancy. For modes of H, r²SCAN passed a check against 43 measured lines, mostly stretches, in Si, Ge, III–V and II–VI compounds and oxides. Taking the anharmonic fundamental where one is given, it was 3.3% off on average and 12% at worst, and its changes between defects in one host were 15% off, with the right sign in all 61 that were over 3%. Ten of those stretches have only a harmonic value, which was 5% too high on average. With the same anharmonic shifts, HSE06 was about 4% off (mostly too high), PBEsol 6% (mostly too low) and RPBE 3%."], "members": [{"member": "-1", "note": "In r²SCAN it lies 33% above the host's phonon bands. The light atom with the largest share is H (96%), which is nearest to Si at 1.75 Å and Zr at 1.93 Å.", "r²SCAN": 1627.0, "HSE06": 1629.0, "PBEsol": 1600.0, "RPBE": 1631.0}, {"member": "+1", "note": "In r²SCAN it lies 169% above the host's phonon bands. The light atom with the largest share is H (94%), which is nearest to O at 0.99 Å.", "r²SCAN": 3295.0, "HSE06": 3371.0, "PBEsol": 2870.0, "RPBE": 3252.0}], "agreement": {"margin": 10.0, "all methods": {"on_each_member's_sign": {"agree": 2, "disagree": 0}, "on_each_pair's_order": {"agree": 1, "disagree": 0}}, "HSE06 against r²SCAN": {"on_each_member's_sign": {"agree": 2, "disagree": 0}, "on_each_pair's_order": {"agree": 1, "disagree": 0}, "mean_difference": 39.0, "mean_absolute_difference_as_percent_of_the_mean_size": 1.6, "mean_absolute_difference_in_changes_between_members_as_percent_of_their_mean_size": 4.4}, "PBEsol against r²SCAN": {"on_each_member's_sign": {"agree": 2, "disagree": 0}, "on_each_pair's_order": {"agree": 1, "disagree": 0}, "mean_difference": -226.0, "mean_absolute_difference_as_percent_of_the_mean_size": 9.2, "mean_absolute_difference_in_changes_between_members_as_percent_of_their_mean_size": 23.9}, "RPBE against r²SCAN": {"on_each_member's_sign": {"agree": 2, "disagree": 0}, "on_each_pair's_order": {"agree": 1, "disagree": 0}, "mean_difference": -19.5, "mean_absolute_difference_as_percent_of_the_mean_size": 1.0, "mean_absolute_difference_in_changes_between_members_as_percent_of_their_mean_size": 2.8}}}]}